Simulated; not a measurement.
{"material": "P6₃/mmc V₂AlC(0001) on P4₂/mnm FeGa₃(111)", "family": "metals on semiconductors and insulators", "design": {"substrate": "FeGa3", "film": "V2AlC", "fit": 1}, "method": "One abrupt interface between two stoichiometric slabs in vacuum, at 0 K, with the film strained to the substrate. Indices are on the axes of each space group's standard setting. Each crystal was relaxed beforehand in r²SCAN+rVV10 in VASP. The learned potential PET-MAD ranked its faces and endings, and with D3 chose the arrangement, and but for magnetic metals and some other magnets set the film's thinning and inner displacements and each slab's far face, which DFT holds as they are. r²SCAN+rVV10 in our DFT code (PAW, 480 eV, dipole correction) relaxed up to 6 Å on each side of the interface, and the same atoms of each slab alone, for up to three pairs of endings. The values are those of the pair with the highest work of separation less the cost of its two cuts, which is the potential's less what the bare slabs gain in DFT. Band edges are those of the unstrained bulk crystals in HSE06, plus any spin–orbit shift from r²SCAN in VASP, lined up by the atoms' potentials in each slab's middle, and followed to the interface along any field there.", "check_against_measurements": {"summary": "The barriers were compared with published measurements on 249 pairs, whatever face was measured and with a pair's two barriers related by its measured gap, and were 0.45 eV off for electrons and 0.53 for holes (root mean square), with the largest misses on wide gaps. Their differences between two substrates under one metal beat predicting none, though for electrons only narrowly without the gaps of over 5 eV, but those between two metals on one substrate didn't: they were 0.44 eV off against 0.38, though 70% of those measured at 0.2 eV or more had the right sign. The works were compared with those of 62 pairs, mostly from liquid drops on ceramics or glass and then raised by 28% (the median by which the solid metals' calculated surface energies exceed their liquids' measured surface tensions), and were 0.76 J/m² too high on average, most of all on nitrides, SiC and diamond, and their differences were worse than predicting none (1.04 against 0.54 J/m²). The dipole is unchecked. Where two metals' barriers were calculated to differ by 0.65 eV or more, the measured difference was typically a third of that, so a ranking of metals is the calculation's, and may not hold in real contacts. The 25 electron barriers that were calculated at 0.6 eV or less, with 1.5 eV or more for holes, were 0.5 eV too low on average. About a fifth of the library was added after this comparison: most of its magnets, ordered alloys and semimetals, every crystal of over 24 atoms, and those with Pr, Nd or a noble gas. Eleven electron barriers with those metals, seven of them Cr's, were then 0.77 eV off, or 0.43 without Cr on BN, which was 2.2 eV too low. Three more were stopped unfinished.", "properties": {"electron barrier": {"bar": "missed, with an error in a change of substrate of 0.63 eV, against a bar of 0.40 and 1.31 for predicting no change", "least_change_taken_as_resolved": "0.65 eV"}, "hole barrier": {"bar": "missed, with an error in a change of substrate of 0.80 eV, against a bar of 0.40 and 1.71 for predicting no change", "least_change_taken_as_resolved": "0.8 eV"}}, "failed": {"a barrier's change between two metals on one substrate": "an error of 0.44 eV, against a bar of 0.40 and 0.38 for predicting no change", "work of separation": "an error in a change of 1.04 J/m², against a bar of 0.45 and 0.54 for predicting no change"}}, "known_limit": "Against measurements of liquid metals on crystals with a gap, this method's works of separation did worse than predicting no change. They are those of ideal, clean faces, and can be many times the measured ones, above all on diamond, SiC and nitrides.", "warnings": ["Nothing tests how far the two crystals would react in time, or whether this interface could be grown. Other faces, endings or oxygen contents can give very different values."], "caution": "Some of these results are doubtful; see the notes after them.", "substrate": {"formula": "FeGa3", "space_group": "P4_2/mnm", "lattice_lengths_A": [6.168, 6.168, 6.461], "face": "(111)", "cells_in_the_ending": 1, "outer_planes_before_relaxing": "Ga₂, FeGa₂ at 0.9 Å, Fe₂Ga₃ at 1.8 Å, Ga at 2.1 Å (the cut goes through a plane of Ga₄, and leaves it partly filled, with Ga₂)", "on_the_relaxed_bare_face": "each element's outermost atom lies at a depth of 0.0 Å for Ga and 1.1 Å for Fe", "hse06_gap_eV": 0.92, "r2scan_rvv10_gap_without_spin_orbit_coupling_eV": 0.58, "spin_orbit_coupling_included": true, "bare_ionisation_energy_eV": 4.88, "bare_electron_affinity_eV": 3.96}, "film": {"formula": "V2AlC", "space_group": "P6_3/mmc", "lattice_lengths_A": [2.88, 2.88, 13.097], "face": "(0001)", "cells_in_the_ending": 1, "outer_planes_before_relaxing": "V, C at 1.1 Å, V at 2.3 Å", "on_the_relaxed_bare_face": "each element's outermost atom lies at a depth of 0.0 Å for V, 1.0 Å for C and 4.3 Å for Al", "note": "The lattice lengths are the unstrained crystal's, and the bare levels the strained film's.", "bare_work_function_eV": 4.82}, "fit": "9 cells of V₂AlC(0001) on 1 of FeGa₃(111), with [2-1-10] along [1-10], in 68.0 Å² and 184 atoms; the film is strained by +4.2% and +1.0% in the plane and −1.6% along its normal", "values": {"electron_barrier_eV": 0.25, "hole_barrier_eV": 0.67, "work_of_separation_J_per_m2": 3.96, "shortest_distance_across_A": 2.39, "interface_dipole_eV": 0.61}, "standard_errors": {}, "definitions": {"electron_barrier_eV": "The substrate's conduction edge less the Fermi level.", "hole_barrier_eV": "The Fermi level less the substrate's valence edge.", "work_of_separation_J_per_m2": "The energy to part the interface into two relaxed slabs, with the film still strained.", "shortest_distance_across_A": "The shortest distance between an atom of the substrate and one of the film.", "interface_dipole_eV": "How far joining raises the film's levels against the substrate's, from where a common vacuum level puts them."}, "search": ["the learned potential PET-MAD, with D3's dispersion, relaxed 64 placings of 4 pairs of endings, and has a work of separation of 4.37 J/m² for this one", "FeGa₃ ends, before relaxing and in one cell of its face, in Ga₂, FeGa₂ at 0.9 Å, Fe₂Ga₃ at 1.8 Å, Ga at 2.1 Å (the cut goes through a plane of Ga₄, and leaves it partly filled, with Ga₂)", "V₂AlC ends, before relaxing and in one cell of its face, in V, C at 1.1 Å, V at 2.3 Å"], "other_endings": ["in the same DFT with FeGa₃ ending in Ga₂, FeGa₂ at 1.1 Å, Fe₂Ga₃ at 1.9 Å, Ga at 2.2 Å (the cut goes through a plane of Ga₃, and leaves it partly filled, with Ga₂), which ranks 0.32 J/m² behind: electron barrier 0.39 eV, hole barrier 0.53 eV, dipole +0.68 eV and work of separation 3.74 J/m², with a bare ionisation energy of 4.67 eV for FeGa₃ and V–Fe nearest across (its joined cell's furthest atom, of Ga, moved 1.89 Å; less sure, for a field in a slab, states deep in a bare slab's gap and a rearranged joined cell)"], "bonding": "shortest distance across 2.39 Å (V–Fe, the film's atom first); contacts within 1.17 times their covalent radii and 0.7 Å of both atoms' shortest: V–Fe 7.4 per nm² at 2.39–2.88 Å, V–Ga 30.9 per nm² at 2.41–2.91 Å", "structure": {"cell_A": [[8.722, 0.0, 0.0], [4.361, 7.795, 0.0], [0.0, 0.0, 50.4]], "symbols": "Ga Ga Ga Ga Fe Ga Fe Fe Ga Ga Ga Fe Ga Ga Ga Ga Ga Ga Ga Ga Fe Ga Fe Fe Ga Ga Ga Fe Ga Ga Ga Ga Ga Ga Ga Ga Fe Ga Fe Fe Ga Ga Ga Fe Ga Ga Ga Ga Ga Ga Ga Ga Fe Ga Fe Fe Ga Ga Ga Fe Ga Ga Ga Ga Ga Ga Ga Ga Fe Ga Fe Fe Ga Ga Ga Fe Ga Ga Ga Ga Ga Ga Ga Ga Fe Ga Fe Fe Ga Ga Ga Fe Ga Ga Ga Ga Ga Ga Ga Ga Fe Ga Fe Fe Ga Ga Ga Fe Ga Ga Ga Ga Al V C V Al V C V Al V C V Al V C V Al V C V Al V C V Al V C V Al V C V Al V C V Al V C V Al V C V Al V C V Al V C V Al V C V Al V C V Al V C V Al V C V Al V C V", "substrate_atoms": 112, "positions_from_the_learned_potential_A": [[10.92, 5.12, 6.68], [4.22, 6.54, 6.99], [5.75, 2.85, 7.72], [2.92, 2.7, 7.67], [4.37, 0.88, 7.84], [8.67, 6.26, 8.01], [9.94, 4.15, 8.51], [7.53, 4.14, 8.6], [6.55, 0.24, 8.23], [2.16, 0.16, 8.16], [8.72, 2.06, 8.47], [4.37, 7.55, 9.02], [11.69, 5.52, 9.43], [5.76, 5.51, 9.34], [4.37, 1.2, 10.1], [6.63, 2.92, 10.33], [2.12, 2.92, 10.29], [8.74, 4.82, 10.49], [1.36, 0.31, 11.03], [7.37, 0.31, 11.04], [4.36, 6.08, 11.36], [4.37, 3.75, 11.8], [5.74, 1.71, 12.08], [2.99, 1.72, 12.07], [6.52, 5.64, 12.09], [10.92, 5.65, 12.11], [8.72, 7.5, 12.35], [8.72, 5.17, 12.76], [7.37, 3.14, 13.03], [10.08, 3.14, 13.03], [4.36, 6.57, 13.72], [2.18, 0.51, 13.89], [6.54, 0.51, 13.89], [4.36, 2.24, 14.06], [10.08, 5.67, 14.75], [7.37, 5.67, 14.75], [8.72, 3.64, 15.02], [8.72, 1.31, 15.43], [5.73, 7.08, 15.7], [11.72, 7.08, 15.7], [2.18, 3.18, 15.7], [6.54, 3.18, 15.7], [4.36, 5.06, 15.96], [4.36, 2.73, 16.37], [3.01, 0.7, 16.65], [5.72, 0.7, 16.65], [8.72, 4.13, 17.33], [10.9, 5.86, 17.5], [6.54, 5.86, 17.5], [4.36, 7.59, 17.68], [5.72, 3.23, 18.36], [3.01, 3.23, 18.36], [4.36, 1.2, 18.64], [8.72, 6.67, 19.05], [10.09, 4.64, 19.31], [7.36, 4.64, 19.31], [6.54, 0.74, 19.31], [2.18, 0.74, 19.31], [8.72, 2.62, 19.58], [8.72, 0.29, 19.99], [11.73, 6.05, 20.26], [5.72, 6.05, 20.26], [4.36, 1.69, 20.95], [6.54, 3.42, 21.12], [2.18, 3.42, 21.12], [8.72, 5.15, 21.29], [1.35, 0.79, 21.98], [7.37, 0.79, 21.98], [4.36, 6.56, 22.25], [4.36, 4.23, 22.66], [5.73, 2.2, 22.93], [2.99, 2.2, 22.93], [6.54, 6.1, 22.93], [10.9, 6.1, 22.93], [4.36, 0.18, 23.19], [8.72, 5.64, 23.6], [7.37, 3.61, 23.88], [10.08, 3.61, 23.88], [4.36, 7.05, 24.56], [2.18, 0.98, 24.73], [6.54, 0.98, 24.73], [4.36, 2.71, 24.91], [10.08, 6.15, 25.59], [7.37, 6.15, 25.59], [8.72, 4.12, 25.87], [8.72, 1.79, 26.33], [5.76, 7.58, 26.58], [11.68, 7.58, 26.59], [2.19, 3.61, 26.37], [6.53, 3.61, 26.37], [4.36, 5.59, 26.8], [4.36, 3.23, 27.16], [3.01, 1.19, 27.65], [5.73, 1.19, 27.66], [8.72, 4.46, 28.27], [10.72, 6.43, 28.4], [6.74, 6.45, 28.39], [8.73, 0.32, 28.59], [5.81, 3.93, 28.81], [2.88, 3.89, 28.8], [4.37, 1.89, 29.59], [8.73, 7.15, 30.58], [10.08, 5.06, 30.27], [7.37, 5.07, 30.26], [6.41, 1.02, 30.52], [2.33, 1.04, 30.53], [8.72, 3.06, 30.75], [8.73, 0.66, 30.94], [11.82, 6.41, 30.9], [5.64, 6.41, 30.89], [5.78, 3.34, 31.07], [2.99, 3.36, 31.08], [4.36, 5.63, 43.72], [2.91, 4.75, 41.54], [11.63, 6.48, 40.45], [4.36, 5.61, 39.35], [2.91, 4.73, 37.22], [4.36, 5.61, 35.11], [11.61, 6.51, 34.09], [2.87, 4.82, 33.01], [7.27, 5.63, 43.72], [5.82, 4.75, 41.54], [5.81, 6.48, 40.45], [7.27, 5.61, 39.35], [5.82, 4.73, 37.22], [7.3, 5.61, 35.08], [5.83, 6.51, 34.08], [5.85, 4.81, 33.0], [10.18, 5.63, 43.72], [8.72, 4.75, 41.54], [8.72, 6.48, 40.45], [10.18, 5.61, 39.35], [8.72, 4.73, 37.22], [10.14, 5.6, 35.09], [8.72, 6.47, 33.96], [8.72, 4.78, 32.78], [2.91, 3.03, 43.72], [1.45, 2.15, 41.54], [10.18, 3.89, 40.45], [2.91, 3.02, 39.35], [1.45, 2.13, 37.22], [2.91, 2.99, 35.05], [10.15, 3.89, 33.97], [1.41, 2.15, 32.9], [5.82, 3.03, 43.72], [4.36, 2.15, 41.54], [4.36, 3.89, 40.45], [5.81, 3.02, 39.35], [4.36, 2.13, 37.22], [5.81, 2.99, 35.05], [4.36, 3.88, 33.98], [4.36, 2.14, 32.81], [8.72, 3.03, 43.72], [7.27, 2.15, 41.54], [7.27, 3.89, 40.45], [8.72, 3.02, 39.35], [7.27, 2.13, 37.22], [8.72, 3.04, 35.08], [7.29, 3.89, 33.97], [7.32, 2.15, 32.9], [1.46, 0.43, 43.72], [4.36, 7.35, 41.54], [8.72, 1.29, 40.45], [1.45, 0.42, 39.35], [4.36, 7.33, 37.22], [1.48, 0.44, 35.09], [8.72, 1.29, 34.05], [4.36, 7.34, 32.99], [4.36, 0.43, 43.72], [7.27, 7.35, 41.54], [2.91, 1.29, 40.45], [4.36, 0.42, 39.35], [7.27, 7.33, 37.22], [4.36, 0.42, 35.02], [2.9, 1.27, 33.93], [7.24, 7.29, 32.88], [7.27, 0.43, 43.72], [10.18, 7.35, 41.54], [5.81, 1.29, 40.45], [7.27, 0.42, 39.35], [10.18, 7.33, 37.22], [7.24, 0.44, 35.09], [5.82, 1.27, 33.94], [10.2, 7.29, 32.88]], "relaxed_positions_A": [[10.92, 5.12, 6.68], [4.22, 6.54, 6.99], [5.75, 2.85, 7.72], [2.92, 2.7, 7.67], [4.37, 0.88, 7.84], [8.67, 6.26, 8.01], [9.94, 4.15, 8.51], [7.53, 4.14, 8.6], [6.55, 0.24, 8.23], [2.16, 0.16, 8.16], [8.72, 2.06, 8.47], [4.37, 7.55, 9.02], [11.69, 5.52, 9.43], [5.76, 5.51, 9.34], [4.37, 1.2, 10.1], [6.63, 2.92, 10.33], [2.12, 2.92, 10.29], [8.74, 4.82, 10.49], [1.36, 0.31, 11.03], [7.37, 0.31, 11.04], [4.36, 6.08, 11.36], [4.37, 3.75, 11.8], [5.74, 1.71, 12.08], [2.99, 1.72, 12.07], [6.52, 5.64, 12.09], [10.92, 5.65, 12.11], [8.72, 7.5, 12.35], [8.72, 5.17, 12.76], [7.37, 3.14, 13.03], [10.08, 3.14, 13.03], [4.36, 6.57, 13.72], [2.18, 0.51, 13.89], [6.54, 0.51, 13.89], [4.36, 2.24, 14.06], [10.08, 5.67, 14.75], [7.37, 5.67, 14.75], [8.72, 3.64, 15.02], [8.72, 1.31, 15.43], [5.73, 7.08, 15.7], [11.72, 7.08, 15.7], [2.18, 3.18, 15.7], [6.54, 3.18, 15.7], [4.36, 5.06, 15.96], [4.36, 2.73, 16.37], [3.01, 0.7, 16.65], [5.72, 0.7, 16.65], [8.72, 4.13, 17.33], [10.9, 5.86, 17.5], [6.54, 5.86, 17.5], [4.36, 7.59, 17.68], [5.72, 3.23, 18.36], [3.01, 3.23, 18.36], [4.36, 1.2, 18.64], [8.72, 6.67, 19.05], [10.09, 4.64, 19.31], [7.36, 4.64, 19.31], [6.54, 0.74, 19.31], [2.18, 0.74, 19.31], [8.72, 2.62, 19.58], [8.72, 0.29, 19.99], [11.73, 6.05, 20.26], [5.72, 6.05, 20.26], [4.36, 1.69, 20.95], [6.54, 3.42, 21.12], [2.18, 3.42, 21.12], [8.72, 5.15, 21.29], [1.35, 0.79, 21.98], [7.37, 0.79, 21.98], [4.36, 6.56, 22.25], [4.36, 4.23, 22.66], [5.73, 2.2, 22.93], [2.99, 2.2, 22.93], [6.54, 6.1, 22.93], [10.9, 6.1, 22.93], [4.36, 0.18, 23.19], [8.72, 5.64, 23.6], [7.37, 3.61, 23.88], [10.08, 3.61, 23.88], [4.36, 7.05, 24.56], [2.18, 0.98, 24.73], [6.54, 0.98, 24.73], [4.36, 2.71, 24.91], [10.08, 6.15, 25.59], [7.37, 6.15, 25.59], [8.72, 4.12, 25.87], [8.72, 1.79, 26.32], [5.76, 7.58, 26.58], [11.69, 7.58, 26.58], [2.2, 3.62, 26.37], [6.53, 3.62, 26.38], [4.36, 5.61, 26.85], [4.36, 3.25, 27.15], [3.0, 1.2, 27.65], [5.72, 1.2, 27.65], [8.72, 4.47, 28.29], [10.72, 6.44, 28.39], [6.72, 6.44, 28.4], [8.72, 0.34, 28.58], [5.82, 3.89, 28.82], [2.89, 3.88, 28.82], [4.36, 1.88, 29.56], [8.72, 7.19, 30.6], [10.08, 5.08, 30.28], [7.37, 5.08, 30.29], [6.41, 1.01, 30.5], [2.3, 1.03, 30.51], [8.73, 3.04, 30.74], [8.71, 0.65, 30.93], [11.82, 6.41, 30.93], [5.64, 6.42, 30.94], [5.76, 3.32, 31.09], [2.99, 3.33, 31.09], [4.37, 5.59, 43.73], [2.91, 4.71, 41.55], [11.64, 6.44, 40.46], [4.37, 5.57, 39.36], [2.91, 4.69, 37.23], [4.37, 5.58, 35.14], [11.62, 6.47, 34.1], [2.89, 4.79, 33.01], [7.28, 5.59, 43.73], [5.82, 4.71, 41.55], [5.82, 6.44, 40.46], [7.27, 5.57, 39.36], [5.82, 4.69, 37.23], [7.31, 5.57, 35.1], [5.85, 6.47, 34.1], [5.85, 4.79, 33.01], [10.18, 5.59, 43.73], [8.73, 4.71, 41.55], [8.73, 6.44, 40.46], [10.18, 5.57, 39.36], [8.73, 4.69, 37.23], [10.15, 5.57, 35.1], [8.73, 6.43, 33.95], [8.73, 4.73, 32.8], [2.92, 2.99, 43.73], [1.46, 2.11, 41.55], [10.18, 3.84, 40.46], [2.91, 2.97, 39.36], [1.46, 2.09, 37.23], [2.92, 2.96, 35.07], [10.16, 3.85, 33.98], [1.41, 2.12, 32.92], [5.82, 2.99, 43.73], [4.37, 2.11, 41.55], [4.37, 3.84, 40.46], [5.82, 2.97, 39.36], [4.37, 2.09, 37.23], [5.82, 2.96, 35.08], [4.37, 3.84, 33.99], [4.37, 2.09, 32.83], [8.73, 2.99, 43.73], [7.28, 2.11, 41.55], [7.27, 3.84, 40.46], [8.73, 2.97, 39.36], [7.28, 2.09, 37.23], [8.73, 3.0, 35.1], [7.3, 3.85, 33.98], [7.33, 2.11, 32.92], [1.46, 0.39, 43.73], [4.37, 7.31, 41.55], [8.73, 1.24, 40.46], [1.46, 0.37, 39.36], [4.37, 7.29, 37.23], [1.49, 0.41, 35.11], [8.73, 1.26, 34.05], [4.37, 7.3, 33.03], [4.37, 0.39, 43.73], [7.28, 7.31, 41.55], [2.91, 1.24, 40.46], [4.37, 0.37, 39.36], [7.28, 7.29, 37.23], [4.37, 0.38, 35.03], [2.91, 1.24, 33.93], [7.25, 7.26, 32.9], [7.28, 0.39, 43.73], [10.18, 7.31, 41.55], [5.82, 1.24, 40.46], [7.27, 0.37, 39.36], [10.18, 7.29, 37.23], [7.25, 0.41, 35.11], [5.83, 1.24, 33.93], [10.22, 7.25, 32.88]], "largest_force_eV_per_A": 0.036}, "notes_on_the_results": {"warnings": ["Alone, the slab of FeGa₃ has states deep in its gap, as a face that isn't fully reconstructed does. Its bare levels, the dipole and the work may therefore be far from a real surface's, and so may the line-up where the crystals hardly bond.", "The joined cell has rearranged, moving an atom of Ga in FeGa₃ by 1.9 Å, and another search could end elsewhere."]}, "run_times": ["structure search with the learned potential PET-MAD and D3 (184 atoms): 566 s on 16 vCPUs (AMD EPYC).", "r²SCAN+rVV10 potentials and edges of a bulk crystal in our DFT code (16 atoms): 7 s on 16 vCPUs (AMD EPYC).", "HSE06 band edges of a bulk crystal in our DFT code (16 atoms): 9 s on 60 vCPUs (AMD EPYC).", "r²SCAN+rVV10 relaxation of a slab in our DFT code, 5 runs (72 to 184 atoms): 29 to 478 s each on 16 vCPUs (AMD EPYC).", "r²SCAN+rVV10 single point of a slab in our DFT code, 2 runs (184 atoms): 184 to 546 s each on 60 vCPUs (AMD EPYC, Intel Xeon).", "r²SCAN+rVV10 single point of a slab in our DFT code, 3 runs (72 to 112 atoms): 26 to 250 s each on 16 vCPUs (AMD EPYC, Intel Xeon)."]}